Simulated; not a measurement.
{"reaction": "MoO2F2 + Si2H6 → MoH(O)2F + SiH3SiH2F", "what": "Exchange of ligands in the gas: F on Mo changes places with H on the Si of Si2H6.", "about": "One reaction of two uncharged molecules in the gas. The first is a precursor for atomic layer or chemical vapour deposition, a fragment of one or the product of its earlier exchanges, and the other a co-reactant, etchant, by-product or radical that it may meet. Such reactions run where doses overlap, and are only analogues of those on a surface. The reaction was listed by rule, so the same pair may react faster in another way, and its molecules may never have been made. Each is taken as a monomer, though some, such as BH3 and many of Al's, dimerise. Formulas show which atoms are joined, and no multiple bonds.", "method": {"program": "PySCF 2.15.1, in Gaussian basis sets with density fitting. Elements beyond Kr have scalar-relativistic core potentials, and lighter ones no relativity.", "search": "The learned potential OrbMol-v2 searched each molecule's shapes, conformers and spins. It sought the path from random guesses with the bonds half made, and by drawing the free molecules together, and followed each saddle down on both sides. Isomers of one complex are taken to interconvert freely.", "structures": "The lowest few forms of each molecule and the lowest path's saddles were relaxed in ωB97X-D3(BJ), in def2-TZVP with def2-SVP on C and H. So were that path's intermediates, and the reactants' complex and the deepest one where the potential binds them by over 34 kJ/mol, in one whole spin. That functional also gave the harmonic vibrations (by finite differences), the dipoles, the Mayer bond orders and the Hirshfeld charges, whose free atoms are spherical, spin-restricted Hartree–Fock ones.", "energies": "Single points on those structures in def2-TZVPD, with no counterpoise correction. ωB97M-V is the main method, and each molecule has the spin that is lowest in it. Open shells are unrestricted, and so is a singlet saddle, pair's complex or molecule with a partly filled d shell, where ωB97X-D3(BJ) finds that lower. Those states were tested for stability only in that functional, from which the others start. The d⁰ molecules of Cr, Ru and Os were tested too, unless a doubt says otherwise, but are taken as open shells only where all four functionals prefer that by 8 kJ/mol or more, since exact exchange favours it. Other singlet molecules are restricted and untested. r²SCAN has no exact exchange, and usually puts barriers too low. Spin–orbit coupling is left out, but for the levels of free O, OH and halogen atoms, which are from separate first-order PBE0 runs in our DFT code.", "CCSD(T)": "On restricted Hartree–Fock orbitals with a frozen core, in def2-TZVPP, plus MP2's change on going to def2-QZVPP. It isn't extrapolated to a complete basis. Transition metals' outer s and p shells, and the d shells of Ga to Br and In to I, are correlated in these valence bases with no counterpoise correction, which overbinds their saddles and complexes (by up to 26 kJ/mol, or 39%, in a few tests in MP2).", "thermal_terms": "Ideal gases at 1 bar, of rigid rotors with unscaled harmonic vibrations, each in one conformer. The entropy of modes under about 100 cm⁻¹ is damped by Grimme's formula. All the methods share these terms.", "rates": "Transition-state theory from the free reactants over each saddle, with Eckart's tunnelling. That is in series with their meeting, as hard spheres 5 Å across, and with the products' parting, by detailed balance with such a meeting (or for a single product, with its falling apart at kT/h). They're forward rates, in the limit of high pressure, with any complex in a steady state. An error of 10 kJ/mol changes one eightfold at 300 °C. The shared entropies' error can be tenfold too, and isn't in the spread."}, "known_errors": ["Against measurements on small molecules, ωB97M-V missed three of our five marks. Its reaction enthalpies are off by 7 kJ/mol on average (8%) in 27 cases with no transition metal, which passed, and by 20 (24%) in 14 with one, which missed. Its 16 rates of abstraction are off threefold on average, which passed. Its 12 other rates are off twentyfold, and their changes between like cases by 106%, which missed. The worst are its only two of transition metals: Ti(NMe2)4 with NH3 is ten million times too slow, for no known reason, and Fe(CO)4 with H2, which changes spin, 20,000 times too fast. Its 20 activation energies are off by 7 kJ/mol (42%), which missed. In that order CCSD(T), which lacks that Ti case, is off by 6%, 16%, elevenfold, eightfold and 21%. Four more cases have no calculated rate. Nearly all the rates are of silanes and germanes, and none is of Mo, W, Ru, Rh or Ir, nor of an exchange between centres, a silylation, an addition to an oxo or a transfer of O.", "In 47 random cases with a rate, most of them small, a separate search from other random starts gave one over ten times higher in 1 (2%), by 300,000 times, and over ten times lower in 2.", "DFT refines only the potential's lowest saddle for a stage, unless that fails. "], "molecules": {"MoO2F2": {"spin": "singlet", "reacting_bonds": ["Mo–F 1.84 Å, order 0.82"], "charges_e": ["Mo +1.10"], "dipole_D": 0.82, "symmetry_number": 2}, "Si2H6": {"spin": "singlet", "reacting_bonds": ["Si–H 1.49 Å, order 0.95"], "charges_e": ["Si +0.20"], "dipole_D": 0.0, "symmetry_number": 6}, "MoH(O)2F": {"spin": "singlet", "reacting_bonds": ["Mo–H 1.70 Å, order 0.93"], "charges_e": ["Mo +0.97"], "dipole_D": 1.45, "symmetry_number": 1}, "SiH3SiH2F": {"spin": "singlet", "reacting_bonds": ["Si–F 1.61 Å, order 1.06"], "charges_e": ["Si +0.33"], "dipole_D": 1.31, "symmetry_number": 1}}, "reaction_enthalpy_at_298_K_kJ_mol": {"ωB97M-V": 4.1, "PW6B95-D3(BJ)": 9.3, "PBE0-D3(BJ)": 14.4, "r²SCAN-D4": 23.7, "CCSD(T)": 2.5, "range": "21.2 kJ/mol, 196% of their mean size", "signs": "agree"}, "of_which_zero_point_kJ_mol": 0.3, "reaction_entropy_at_298_K_J_mol_K": 23.7, "ωB97M-V_reaction_free_energy_at_1_bar_kJ_mol": {"100 °C": -4.6, "200 °C": -6.6, "300 °C": -8.6, "400 °C": -10.6}, "paths": [{"whole_spin": "singlet", "tries": 192, "path": "The lowest found. A lower one may exist.", "stages": [{"saddle_between": "the reactants' complex and the products' complex, by descents in DFT", "imaginary_mode_cm-1": "180i", "enthalpy_over_the_free_reactants_at_298_K_kJ_mol": {"ωB97M-V": 68.0, "PW6B95-D3(BJ)": 63.5, "PBE0-D3(BJ)": 66.5, "r²SCAN-D4": 68.5, "CCSD(T)": 62.8, "range": "5.7 kJ/mol, 9% of their mean size", "signs": "agree"}, "of_which_zero_point_kJ_mol": 4.7, "entropy_at_298_K_J_mol_K": -152.7, "parting": ["Mo–F 2.11 Å, order 0.31", "Si–H 1.75 Å, order 0.38"], "forming": ["Mo–H 1.80 Å, order 0.54", "Si–F 1.84 Å, order 0.56"], "other_bonds_between_the_two": ["Mo–Si 3.05 Å, order 0.20"], "charge_on_the_first_reactants_atoms_e": -0.07, "structure_Å": "Mo 0.00 0.00 0.00; F -0.84 1.43 0.84; F -2.03 -0.44 -0.40; O 0.87 -0.82 1.15; O 1.07 0.64 -1.09; Si -1.85 -1.90 -1.50; H -1.99 -1.13 -2.75; H -1.03 -3.10 -1.87; H -0.23 -1.49 -0.98; Si -3.75 -2.85 -0.53; H -3.38 -3.33 0.83; H -4.86 -1.87 -0.42; H -4.16 -4.01 -1.36"}], "lowest_complexes_found": [{"what": "the products' complex", "enthalpy_over_the_free_reactants_at_298_K_kJ_mol": {"ωB97M-V": -23.9, "PW6B95-D3(BJ)": -20.1, "PBE0-D3(BJ)": -10.0, "r²SCAN-D4": -5.0, "range": "18.9 kJ/mol, 128% of their mean size", "signs": "agree"}, "entropy_at_298_K_J_mol_K": -140.9, "parting": ["Mo–F 2.50 Å, order 0.14", "Si–H 3.81 Å, order 0.00"], "forming": ["Mo–H 1.70 Å, order 0.95", "Si–F 1.65 Å, order 0.87"], "charge_on_the_first_reactants_atoms_e": -0.12}]}], "rates": {"°C": [100, 200, 300, 400], "log10_rate_constant_cm3_per_molecule_and_s": {"ωB97M-V": [-24.0, -21.9, -20.6, -19.6], "PW6B95-D3(BJ)": [-23.4, -21.4, -20.1, -19.2], "PBE0-D3(BJ)": [-23.8, -21.8, -20.4, -19.5], "r²SCAN-D4": [-24.1, -22.0, -20.6, -19.6], "CCSD(T)": [-23.3, -21.4, -20.1, -19.2], "range": [0.8, 0.6, 0.5, 0.4]}, "ωB97M-V_log10_chance_per_collision": [-14.5, -12.5, -11.2, -10.2], "ωB97M-V_limited_at_300_°C_by": "a saddle", "ωB97M-V_tunnelling_factor_at_the_highest_saddle": [1.0, 1.0, 1.0, 1.0]}, "run_times": ["search over shapes, conformers and spins, with the learned potential OrbMol-v2, 4 runs (5 to 8 atoms): 14 to 16 s each on 4 vCPUs (AMD EPYC, Intel Xeon).", "ωB97X-D3(BJ) relaxations and vibrations, and single points in four functionals, in PySCF (5 atoms): 117 s on 8 vCPUs (AMD EPYC).", "ωB97X-D3(BJ) relaxations and vibrations, and single points in four functionals, in PySCF, 3 runs (5 to 8 atoms): 60 to 129 s each on 4 vCPUs (AMD EPYC).", "search for a reaction's path, with the learned potential OrbMol-v2, 2 runs (13 atoms): 311 to 414 s each on 16 vCPUs (AMD EPYC).", "ωB97X-D3(BJ) saddle search and vibrations, and single points in four functionals, in PySCF (13 atoms): 2,248 s on 8 vCPUs (AMD EPYC).", "ωB97X-D3(BJ) relaxation of a complex, its vibrations, and single points in four functionals, in PySCF (13 atoms): 643 s on 8 vCPUs (AMD EPYC).", "CCSD(T) in a triple-zeta basis, and MP2 in that and a quadruple-zeta one, in PySCF (13 atoms): 2,606 s on 16 vCPUs (AMD EPYC).", "CCSD(T) in a triple-zeta basis, and MP2 in that and a quadruple-zeta one, in PySCF, 2 runs (5 atoms): 140 to 209 s each on 8 vCPUs (AMD EPYC, Intel Xeon).", "CCSD(T) in a triple-zeta basis, and MP2 in that and a quadruple-zeta one, in PySCF, 2 runs (8 atoms): 59 to 89 s each on 4 vCPUs (AMD EPYC)."]}